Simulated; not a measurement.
{"material": "Cmcm Pd₃S(110) on P-4m2 InGaSb₂(112) [zincblende (110)]", "family": "metals on semiconductors and insulators", "design": {"substrate": "InGaSb2", "film": "Pd3S", "fit": 1}, "method": "One abrupt interface between two stoichiometric slabs in vacuum, at 0 K, with the film strained to the substrate. Indices are on the axes of each space group's standard setting. Each crystal was relaxed beforehand in r²SCAN+rVV10 in VASP. The learned potential PET-MAD ranked its faces and endings, and with D3 chose the arrangement, and but for magnetic metals and some other magnets set the film's thinning and inner displacements and each slab's far face, which DFT holds as they are. r²SCAN+rVV10 in our DFT code (PAW, 480 eV, dipole correction) relaxed up to 6 Å on each side of the interface, and the same atoms of each slab alone, for up to three pairs of endings. The values are those of the pair with the highest work of separation less the cost of its two cuts, which is the potential's less what the bare slabs gain in DFT. Band edges are those of the unstrained bulk crystals in HSE06, plus any spin–orbit shift from r²SCAN in VASP, lined up by the atoms' potentials in each slab's middle, and followed to the interface along any field there.", "check_against_measurements": {"summary": "The barriers were compared with published measurements on 249 pairs, whatever face was measured and with a pair's two barriers related by its measured gap, and were 0.45 eV off for electrons and 0.53 for holes (root mean square), with the largest misses on wide gaps. Their differences between two substrates under one metal beat predicting none, though for electrons only narrowly without the gaps of over 5 eV, but those between two metals on one substrate didn't: they were 0.44 eV off against 0.38, though 70% of those measured at 0.2 eV or more had the right sign. The works were compared with those of 62 pairs, mostly from liquid drops on ceramics or glass and then raised by 28% (the median by which the solid metals' calculated surface energies exceed their liquids' measured surface tensions), and were 0.76 J/m² too high on average, most of all on nitrides, SiC and diamond, and their differences were worse than predicting none (1.04 against 0.54 J/m²). The dipole is unchecked. Where two metals' barriers were calculated to differ by 0.65 eV or more, the measured difference was typically a third of that, so a ranking of metals is the calculation's, and may not hold in real contacts. The 25 electron barriers that were calculated at 0.6 eV or less, with 1.5 eV or more for holes, were 0.5 eV too low on average. About a fifth of the library was added after this comparison: most of its magnets, ordered alloys and semimetals, every crystal of over 24 atoms, and those with Pr, Nd or a noble gas. Eleven electron barriers with those metals, seven of them Cr's, were then 0.77 eV off, or 0.43 without Cr on BN, which was 2.2 eV too low. Three more were stopped unfinished.", "properties": {"electron barrier": {"bar": "missed, with an error in a change of substrate of 0.63 eV, against a bar of 0.40 and 1.31 for predicting no change", "least_change_taken_as_resolved": "0.65 eV"}, "hole barrier": {"bar": "missed, with an error in a change of substrate of 0.80 eV, against a bar of 0.40 and 1.71 for predicting no change", "least_change_taken_as_resolved": "0.8 eV"}}, "failed": {"a barrier's change between two metals on one substrate": "an error of 0.44 eV, against a bar of 0.40 and 0.38 for predicting no change", "work of separation": "an error in a change of 1.04 J/m², against a bar of 0.45 and 0.54 for predicting no change"}}, "known_limit": "Against measurements of liquid metals on crystals with a gap, this method's works of separation did worse than predicting no change. They are those of ideal, clean faces, and can be many times the measured ones, above all on diamond, SiC and nitrides.", "warnings": ["InGaSb₂ is a small ordered cell, which stands for a crystal whose mixed atoms are usually disordered. Its gap and band edges may differ from a random one's by a few tenths of an eV.", "Nothing tests how far the two crystals would react in time, or whether this interface could be grown. Other faces, endings or oxygen contents can give very different values."], "caution": "Some of these results are doubtful; see the notes after them.", "substrate": {"formula": "InGaSb2", "space_group": "P-4m2", "lattice_lengths_A": [4.445, 4.445, 6.388], "face": "(112)", "cells_in_the_ending": 1, "outer_planes_before_relaxing": "InGaSb₂, InGaSb₂ at 2.3 Å", "on_the_relaxed_bare_face": "each element's outermost atom lies at a depth of 0.0 Å for Sb, 0.8 Å for In and 0.9 Å for Ga", "hse06_gap_eV": 0.11, "r2scan_rvv10_gap_without_spin_orbit_coupling_eV": 0.06, "spin_orbit_coupling_included": true, "bare_ionisation_energy_eV": 4.49, "bare_electron_affinity_eV": 4.38}, "film": {"formula": "Pd3S", "space_group": "Cmcm", "lattice_lengths_A": [7.367, 5.358, 6.299], "face": "(110)", "cells_in_the_ending": 1, "outer_planes_before_relaxing": "Pd, Pd at 0.3 Å, S at 1.0 Å, Pd at 1.7 Å", "on_the_relaxed_bare_face": "each element's outermost atom lies at a depth of 0.0 Å for Pd and 0.1 Å for S", "note": "The lattice lengths are the unstrained crystal's, and the bare levels the strained film's.", "bare_work_function_eV": 5.05}, "fit": "2 cells of Pd₃S(110) on 1 of InGaSb₂(112), with [001] along [1-10], in 56.3 Å² and 88 atoms; the film is strained by −0.2% and −1.6% in the plane and +1.1% along its normal", "values": {"electron_barrier_eV": 0.25, "hole_barrier_eV": -0.13, "work_of_separation_J_per_m2": 2.19, "shortest_distance_across_A": 2.44, "interface_dipole_eV": 0.42}, "standard_errors": {"electron_barrier_eV": 0.2, "hole_barrier_eV": 0.2, "interface_dipole_eV": 0.2}, "definitions": {"electron_barrier_eV": "The substrate's conduction edge less the Fermi level.", "hole_barrier_eV": "The Fermi level less the substrate's valence edge.", "work_of_separation_J_per_m2": "The energy to part the interface into two relaxed slabs, with the film still strained.", "shortest_distance_across_A": "The shortest distance between an atom of the substrate and one of the film.", "interface_dipole_eV": "How far joining raises the film's levels against the substrate's, from where a common vacuum level puts them.", "standard_errors": "Rough allowances for tied endings, a field in a slab, charge in r²SCAN's bands or a semimetal's gap on the k-mesh. They aren't statistical, and leave out the method's own error."}, "search": ["the learned potential PET-MAD, with D3's dispersion, relaxed 96 placings of 3 pairs of endings, and has a work of separation of 2.18 J/m² for this one", "InGaSb₂ ends, before relaxing and in one cell of its face, in InGaSb₂, InGaSb₂ at 2.3 Å", "Pd₃S ends, before relaxing and in one cell of its face, in Pd, Pd at 0.3 Å, S at 1.0 Å, Pd at 1.7 Å", "InGaSb₂'s indices are on its ordered cell's axes, and its (112) is the (110) face of its parent zincblende"], "other_endings": ["in the same DFT with Pd₃S ending in Pd, S at 0.6 Å, Pd at 1.3 Å, Pd₂ at 2.0 Å, which ranks 0.41 J/m² behind: electron barrier 0.09 eV, hole barrier 0.02 eV, dipole +0.41 eV and work of separation 1.72 J/m², with a bare work function of 4.88 eV for Pd₃S and Pd–Ga nearest across (its joined cell's furthest atom, of Sb, moved 0.85 Å; less sure, for charge in r²SCAN's own bands)", "in the same DFT with Pd₃S ending in S, Pd at 0.7 Å, Pd₂ at 1.3 Å, Pd at 2.0 Å, which ranks 0.68 J/m² behind: electron barrier −0.07 eV, hole barrier 0.18 eV, dipole +1.18 eV and work of separation 1.55 J/m², with a bare work function of 5.49 eV for Pd₃S and S–Ga nearest across (its joined cell's furthest atom, of In, moved 1.32 Å; less sure, for charge in r²SCAN's own bands, a negative barrier and a rearranged joined cell)"], "bonding": "shortest distance across 2.44 Å (Pd–Ga, the film's atom first); contacts within 1.17 times their covalent radii and 0.7 Å of both atoms' shortest: Pd–Ga 3.6 per nm² at 2.44–2.47 Å, Pd–Sb 14.2 per nm² at 2.57–2.87 Å, Pd–In 8.9 per nm² at 2.70–3.14 Å, S–In 1.8 per nm² at 2.71 Å", "structure": {"cell_A": [[6.286, 0.0, 0.0], [0.0, 8.962, 0.0], [0.0, 0.0, 48.0]], "symbols": "Sb In Ga Sb Sb In Ga Sb Sb In Ga Sb Sb In Ga Sb Sb In Ga Sb Sb In Ga Sb Sb In Ga Sb Sb In Ga Sb Sb In Ga Sb Sb In Ga Sb S Pd Pd Pd Pd S Pd Pd S Pd Pd Pd Pd S Pd Pd S Pd Pd Pd Pd S Pd Pd S Pd Pd Pd Pd S Pd Pd S Pd Pd Pd Pd S Pd Pd S Pd Pd Pd Pd S Pd Pd", "substrate_atoms": 40, "positions_from_the_learned_potential_A": [[1.5, 8.56, 7.09], [2.68, 1.99, 7.93], [2.7, 6.4, 8.0], [1.28, 4.32, 7.24], [4.77, 6.37, 9.62], [0.08, 8.69, 9.57], [0.04, 4.2, 9.61], [4.76, 2.04, 9.78], [1.57, 4.15, 11.83], [3.14, 6.47, 11.91], [3.14, 1.99, 11.91], [1.57, 8.79, 11.98], [4.71, 1.94, 14.07], [0.0, 4.26, 14.15], [0.0, 8.74, 14.15], [4.71, 6.58, 14.22], [1.57, 8.7, 16.31], [3.14, 2.06, 16.39], [3.14, 6.54, 16.39], [1.57, 4.38, 16.46], [4.71, 6.5, 18.55], [0.0, 8.82, 18.63], [0.0, 4.34, 18.63], [4.71, 2.17, 18.7], [1.57, 4.29, 20.79], [3.14, 6.61, 20.87], [3.14, 2.13, 20.87], [1.57, 8.93, 20.94], [4.41, 2.07, 23.26], [6.27, 4.15, 23.1], [6.1, 0.08, 22.95], [4.92, 6.65, 23.05], [1.63, 8.89, 24.89], [3.02, 1.99, 26.34], [3.08, 6.69, 24.89], [1.72, 4.45, 25.33], [3.97, 7.04, 27.4], [0.29, 8.48, 27.27], [0.2, 5.52, 27.24], [5.67, 2.62, 27.61], [4.8, 3.18, 40.91], [1.64, 4.27, 40.15], [3.24, 2.07, 39.62], [0.06, 2.07, 39.6], [4.79, 4.38, 38.98], [1.66, 5.63, 38.28], [1.67, 3.43, 37.55], [4.79, 2.18, 37.23], [4.8, 4.46, 36.61], [1.65, 5.7, 35.92], [3.23, 3.49, 35.24], [0.09, 3.49, 35.24], [4.8, 5.76, 34.58], [1.65, 2.54, 33.86], [1.58, 4.82, 33.24], [4.97, 3.57, 32.85], [4.87, 5.86, 32.21], [1.47, 2.64, 31.53], [3.26, 4.8, 31.02], [0.09, 4.97, 30.73], [4.85, 2.63, 30.16], [1.79, 3.91, 29.5], [1.89, 6.2, 28.9], [4.57, 4.8, 28.55], [4.8, 7.66, 40.91], [1.64, 8.75, 40.15], [3.24, 6.55, 39.62], [0.06, 6.55, 39.6], [4.79, 8.86, 38.98], [1.66, 1.15, 38.28], [1.67, 7.91, 37.55], [4.79, 6.66, 37.23], [4.8, 8.94, 36.61], [1.65, 1.22, 35.92], [3.23, 7.97, 35.24], [0.09, 7.97, 35.24], [4.8, 1.28, 34.58], [1.66, 7.01, 33.89], [1.59, 0.35, 33.25], [4.75, 8.03, 32.87], [4.74, 1.37, 32.27], [1.68, 7.1, 31.59], [3.15, 0.5, 30.92], [6.23, 0.36, 30.88], [4.57, 7.16, 30.13], [1.59, 8.4, 29.6], [1.63, 1.69, 28.78], [4.35, 0.49, 28.4]], "relaxed_positions_A": [[1.5, 8.56, 7.09], [2.68, 1.99, 7.93], [2.7, 6.4, 8.0], [1.28, 4.32, 7.24], [4.77, 6.37, 9.62], [0.08, 8.69, 9.57], [0.04, 4.2, 9.61], [4.76, 2.04, 9.78], [1.57, 4.15, 11.83], [3.14, 6.47, 11.91], [3.14, 1.99, 11.91], [1.57, 8.79, 11.98], [4.71, 1.94, 14.07], [0.0, 4.26, 14.15], [0.0, 8.74, 14.15], [4.71, 6.58, 14.22], [1.57, 8.7, 16.31], [3.14, 2.06, 16.39], [3.14, 6.54, 16.39], [1.57, 4.38, 16.46], [4.71, 6.5, 18.55], [0.0, 8.82, 18.63], [0.0, 4.34, 18.63], [4.71, 2.17, 18.7], [1.57, 4.29, 20.79], [3.14, 6.61, 20.87], [3.14, 2.13, 20.87], [1.57, 8.93, 20.94], [4.4, 2.08, 23.27], [6.27, 4.15, 23.09], [6.1, 0.09, 22.94], [4.92, 6.66, 23.05], [1.62, 8.85, 24.88], [3.04, 1.95, 26.28], [3.1, 6.65, 24.91], [1.71, 4.42, 25.32], [3.97, 7.0, 27.42], [0.32, 8.43, 27.31], [0.18, 5.49, 27.22], [5.58, 2.62, 27.68], [4.78, 3.23, 40.97], [1.63, 4.32, 40.21], [3.23, 2.12, 39.68], [0.04, 2.12, 39.66], [4.77, 4.43, 39.04], [1.64, 5.68, 38.34], [1.65, 3.47, 37.62], [4.77, 2.23, 37.29], [4.78, 4.51, 36.67], [1.63, 5.75, 35.98], [3.21, 3.54, 35.3], [0.07, 3.54, 35.3], [4.78, 5.81, 34.64], [1.63, 2.55, 33.94], [1.58, 4.82, 33.3], [4.9, 3.62, 32.93], [4.86, 5.88, 32.25], [1.53, 2.63, 31.54], [3.24, 4.82, 31.05], [0.13, 4.97, 30.8], [4.9, 2.65, 30.24], [1.79, 3.9, 29.54], [1.85, 6.2, 28.9], [4.59, 4.83, 28.65], [4.78, 7.71, 40.97], [1.63, 8.8, 40.21], [3.23, 6.6, 39.68], [0.04, 6.6, 39.66], [4.77, 8.91, 39.04], [1.64, 1.2, 38.34], [1.65, 7.96, 37.62], [4.77, 6.71, 37.29], [4.78, 8.99, 36.67], [1.63, 1.27, 35.98], [3.21, 8.02, 35.3], [0.07, 8.02, 35.3], [4.78, 1.33, 34.64], [1.65, 7.02, 33.97], [1.59, 0.35, 33.3], [4.77, 8.07, 32.93], [4.74, 1.39, 32.33], [1.72, 7.1, 31.62], [3.16, 0.52, 30.95], [6.27, 0.38, 30.95], [4.6, 7.17, 30.22], [1.6, 8.4, 29.69], [1.57, 1.65, 28.71], [4.35, 0.44, 28.42]], "largest_force_eV_per_A": 0.017}, "notes_on_the_results": {"warnings": ["r²SCAN inverts InGaSb₂'s bands, at least with spin–orbit coupling, so its shifts are those of its p and s levels at Γ, which were told apart once beforehand. Its edges are less sure for that.", "The Fermi level has reached r²SCAN's own valence band, whose carriers hold it back, so the barriers are less sure. The edges are read just behind the relaxed atoms.", "A negative barrier's size isn't reliable, since the edges were corrected after the charge had settled, and the k-mesh misses the band's extremum. It means that there is little or no barrier, and that the other is about the gap."]}, "run_times": ["structure search with the learned potential PET-MAD and D3 (88 atoms): 288 s on 16 vCPUs (AMD EPYC).", "r²SCAN+rVV10 potentials and edges of a bulk crystal in our DFT code (4 atoms): 4 s on 16 vCPUs (AMD EPYC).", "HSE06 band edges of a bulk crystal in our DFT code (4 atoms): 6 s on 16 vCPUs (AMD EPYC).", "r²SCAN+rVV10 relaxation of a slab in our DFT code, 7 runs (40 to 88 atoms): 46 to 404 s each on 16 vCPUs (AMD EPYC, Intel Xeon).", "r²SCAN+rVV10 single point of a slab in our DFT code, 7 runs (40 to 88 atoms): 66 to 352 s each on 16 vCPUs (Intel Xeon)."]}